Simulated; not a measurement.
{"material": "Pbam PbZrO₃(001) on R3m BaTiO₃(11-20)", "family": "junctions of semiconductors and insulators", "design": {"substrate": "BaTiO3 R3m", "film": "PbZrO3", "fit": 1}, "method": "One abrupt interface between two stoichiometric slabs in vacuum, at 0 K, with the film strained to the substrate. Indices are on the axes of each space group's standard setting. Each crystal was relaxed beforehand in r²SCAN+rVV10 in VASP. The learned potential PET-MAD ranked its faces and endings, and with D3 chose the arrangement, and but for magnetic metals and some other magnets set the film's thinning and inner displacements and each slab's far face, which DFT holds as they are. r²SCAN+rVV10 in our DFT code (PAW, 480 eV, dipole correction) relaxed up to 6 Å on each side of the interface, and the same atoms of each slab alone, for up to three pairs of endings. The values are those of the pair with the highest work of separation less the cost of its two cuts, which is the potential's less what the bare slabs gain in DFT. Band edges are those of the unstrained bulk crystals in HSE06, plus any spin–orbit shift from r²SCAN in VASP, lined up by the atoms' potentials in each slab's middle, and followed to the interface along any field there.", "check_against_measurements": {"summary": "The valence offsets were compared with published measurements on 103 pairs, whatever face was measured, and the conduction offsets on 40, many of them derived from measured gaps. They were 0.91 and 0.93 eV off (root mean square). Half of the valence offsets were within 0.38 eV, but 19 missed by over 1 eV, and the worst by 3.9 eV. Sorted afterwards, those with a face that is said to be made neutral by a partly filled plane, or with a warning of a field, did no better than predicting no change, and those with a gap of over 6 eV were about 1.2 eV off. The work and the dipole are unchecked. About a fifth of the library was added after this comparison: most of its magnets, ordered alloys and semimetals, every crystal of over 24 atoms, and those with Pr, Nd or a noble gas.", "properties": {"valence offset": {"bar": "missed, with a mean error in a change of 0.92 eV, against a bar of 0.35 and 1.76 for predicting no change", "least_change_taken_as_resolved": "0.95 eV"}, "conduction offset": {"bar": "missed, with a mean error in a change of 0.70 eV, against a bar of 0.35 and 1.42 for predicting no change", "least_change_taken_as_resolved": "0.95 eV"}}}, "warnings": ["Only those faces of PbZrO₃ that have small cells were tried, so it may have one of lower energy.", "Nothing tests how far the two crystals would react in time, or whether this interface could be grown. Other faces, endings or oxygen contents can give very different values."], "caution": "Some of these results are doubtful; see the notes after them.", "substrate": {"formula": "BaTiO3", "space_group": "R3m", "lattice_lengths_A": [5.654, 5.654, 6.944], "face": "(11-20)", "cells_in_the_ending": 1, "outer_planes_before_relaxing": "O, BaTiO at 1.4 Å, O₂ at 2.8 Å (the cut goes through a plane of O₂, and leaves it partly filled, with O)", "on_the_relaxed_bare_face": "each element's outermost atom lies at a depth of 0.0 Å for O, 1.0 Å for Ba and 1.2 Å for Ti", "hse06_gap_eV": 3.67, "r2scan_rvv10_gap_without_spin_orbit_coupling_eV": 2.6, "spin_orbit_coupling_included": true, "bare_ionisation_energy_eV": 7.08, "bare_electron_affinity_eV": 3.42}, "film": {"formula": "PbZrO3", "space_group": "Pbam", "lattice_lengths_A": [5.88, 11.804, 8.193], "face": "(001)", "cells_in_the_ending": 1, "outer_planes_before_relaxing": "Zr₄O₄, O₄ at 0.5 Å, Pb₄O₄ at 2.3 Å", "on_the_relaxed_bare_face": "each element's outermost atom lies at a depth of 0.0 Å for O, 0.4 Å for Zr and 2.2 Å for Pb", "note": "The lattice lengths are the unstrained crystal's, and the bare levels the strained film's.", "hse06_gap_eV": 3.53, "r2scan_rvv10_gap_without_spin_orbit_coupling_eV": 3.12, "spin_orbit_coupling_included": true, "bare_ionisation_energy_eV": 5.83, "bare_electron_affinity_eV": 2.3}, "fit": "1 cell of PbZrO₃(001) on 3 of BaTiO₃(11-20), with [100] along [1-102], in 68.0 Å² and 225 atoms; the film is strained by +1.7% and −3.7% in the plane and +0.7% along its normal", "values": {"valence_offset_eV": 1.91, "conduction_offset_eV": 1.78, "work_of_separation_J_per_m2": 1.21, "shortest_distance_across_A": 2.1, "interface_dipole_eV": 0.66, "alignment": "staggered (type II), with the lower conduction edge in BaTiO₃ and the higher valence edge in PbZrO₃"}, "standard_errors": {"valence_offset_eV": 0.01, "conduction_offset_eV": 0.01, "interface_dipole_eV": 0.04}, "definitions": {"valence_offset_eV": "The film's valence edge less the substrate's.", "conduction_offset_eV": "The film's conduction edge less the substrate's.", "work_of_separation_J_per_m2": "The energy to part the interface into two relaxed slabs, with the film still strained.", "shortest_distance_across_A": "The shortest distance between an atom of the substrate and one of the film.", "interface_dipole_eV": "How far joining raises the film's levels against the substrate's, from where a common vacuum level puts them.", "standard_errors": "Rough allowances for tied endings, a field in a slab, charge in r²SCAN's bands or a semimetal's gap on the k-mesh. They aren't statistical, and leave out the method's own error."}, "search": ["the learned potential PET-MAD, with D3's dispersion, relaxed 30 placings of 3 pairs of endings, and has a work of separation of 1.33 J/m² for this one", "BaTiO₃ ends, before relaxing and in one cell of its face, in O, BaTiO at 1.4 Å, O₂ at 2.8 Å (the cut goes through a plane of O₂, and leaves it partly filled, with O)", "PbZrO₃ ends, before relaxing and in one cell of its face, in Zr₄O₄, O₄ at 0.5 Å, Pb₄O₄ at 2.3 Å"], "other_endings": ["in the same DFT with PbZrO₃ ending in O₄, Zr₄O₄ at 0.5 Å, Pb₄O₄ at 2.4 Å, which ranks 0.03 J/m² behind: valence offset +1.94 eV, conduction offset +1.81 eV, dipole +0.75 eV and work of separation 1.21 J/m², with a bare ionisation energy of 5.89 eV for PbZrO₃ and Zr–O nearest across (its joined cell's furthest atom, of O, moved 2.61 Å; less sure, for a rearranged joined cell and a rearranged bare slab)", "in the same DFT with PbZrO₃ ending in Pb₄O₄, Zr₄O₄ at 1.9 Å, O₄ at 2.3 Å, which ranks 0.77 J/m² behind: valence offset +1.61 eV, conduction offset +1.48 eV, dipole −0.15 eV and work of separation 0.44 J/m², with a bare ionisation energy of 5.33 eV for PbZrO₃ and Pb–O nearest across (its joined cell's furthest atom, of Ba, moved 0.63 Å; less sure, for a rearranged bare slab)", "another pair of endings ties with the first, in this ranking or in the potential's alone, so its values could have come first"], "bonding": "shortest distance across 2.10 Å (Zr–O, the film's atom first); contacts within 1.17 times their covalent radii and 0.7 Å of both atoms' shortest: Zr–O 4.4 per nm² at 2.10–2.23 Å, O–Ba 4.4 per nm² at 2.65–2.83 Å", "structure": {"cell_A": [[0.015, 5.664, 0.0], [-12.005, 0.0, 0.0], [0.0, 0.0, 57.6]], "symbols": "O Ba Ti O O O Ba Ti O O O Ba Ti O O O Ba Ti O O O Ba Ti O O O Ba Ti O O O Ba Ti O O O Ba Ti O O O Ba Ti O O O Ba Ti O O O Ba Ti O O O Ba Ti O O O Ba Ti O O O Ba Ti O O O Ba Ti O O O Ba Ti O O O Ba Ti O O O Ba Ti O O O Ba Ti O O O Ba Ti O O O Ba Ti O O Pb Pb Pb Pb O O O O O O O O Zr Zr Zr Zr O O O O Pb Pb Pb Pb O O O O O O O O Zr Zr Zr Zr O O O O Pb Pb Pb Pb O O O O O O O O Zr Zr Zr Zr O O O O Pb Pb Pb Pb O O O O O O O O Zr Zr Zr Zr O O O O Pb Pb Pb Pb O O O O O O O O Zr Zr Zr Zr O O O O Pb Pb Pb Pb O O O O O O O O Zr Zr Zr Zr O O O O", "substrate_atoms": 105, "positions_from_the_learned_potential_A": [[-6.03, 4.23, 6.7], [-4.01, 5.64, 7.73], [-6.0, 3.03, 7.96], [-4.04, 2.67, 7.88], [-6.03, 4.16, 9.37], [-6.05, 1.24, 9.22], [-4.0, 2.82, 10.73], [-5.95, 0.08, 10.67], [-4.06, 5.61, 10.68], [-6.04, 1.34, 12.1], [-6.03, 4.17, 12.13], [-3.99, 5.66, 13.53], [-5.96, 2.89, 13.53], [-4.06, 2.77, 13.53], [-6.03, 4.17, 14.92], [-6.04, 1.34, 14.96], [-4.0, 2.83, 16.35], [-5.96, 0.05, 16.35], [-4.05, 5.6, 16.35], [-6.04, 1.34, 17.75], [-6.03, 4.17, 17.78], [-3.99, 5.66, 19.18], [-5.96, 2.89, 19.18], [-4.06, 2.77, 19.18], [-6.03, 4.17, 20.63], [-6.04, 1.32, 20.59], [-3.95, 2.81, 21.94], [-5.92, 5.64, 21.95], [-4.08, 5.58, 22.04], [-6.04, 1.43, 23.26], [-6.06, 4.36, 23.59], [-4.08, 0.0, 25.01], [-5.93, 2.68, 24.55], [-4.08, 2.76, 24.66], [-6.13, 1.59, 25.99], [-2.03, 4.23, 6.7], [-0.0, 5.64, 7.73], [-2.0, 3.03, 7.96], [-0.04, 2.67, 7.88], [-2.03, 4.16, 9.37], [-2.04, 1.24, 9.22], [0.0, 2.82, 10.73], [-1.94, 0.08, 10.67], [-0.06, 5.61, 10.68], [-2.04, 1.34, 12.1], [-2.03, 4.17, 12.13], [0.01, 5.66, 13.53], [-1.95, 2.89, 13.53], [-0.06, 2.77, 13.53], [-2.03, 4.17, 14.92], [-2.04, 1.34, 14.96], [0.0, 2.83, 16.35], [-1.96, 0.05, 16.35], [-0.05, 5.6, 16.35], [-2.04, 1.34, 17.75], [-2.03, 4.17, 17.78], [0.01, 5.66, 19.18], [-1.95, 2.89, 19.18], [-0.06, 2.77, 19.18], [-2.03, 4.16, 20.58], [-2.05, 1.34, 20.69], [-12.0, 2.82, 22.0], [-1.9, 0.07, 22.08], [-0.06, 5.62, 22.01], [-2.06, 1.25, 23.56], [-1.96, 4.14, 23.4], [-11.97, 5.48, 25.51], [-1.97, 2.95, 24.74], [-0.11, 2.67, 25.03], [-2.3, 4.07, 26.12], [-10.03, 4.23, 6.7], [-8.01, 5.64, 7.73], [-10.0, 3.03, 7.96], [-8.04, 2.67, 7.88], [-10.03, 4.16, 9.37], [-10.05, 1.24, 9.22], [-8.0, 2.82, 10.73], [-9.95, 0.08, 10.67], [-8.06, 5.61, 10.68], [-10.04, 1.34, 12.1], [-10.04, 4.17, 12.13], [-7.99, 5.66, 13.53], [-9.96, 2.89, 13.53], [-8.06, 2.77, 13.53], [-10.04, 4.17, 14.92], [-10.04, 1.34, 14.96], [-8.0, 2.83, 16.35], [-9.97, 0.05, 16.35], [-8.06, 5.6, 16.35], [-10.04, 1.34, 17.75], [-10.04, 4.17, 17.78], [-7.99, 5.66, 19.18], [-9.96, 2.89, 19.18], [-8.06, 2.77, 19.18], [-10.04, 4.16, 20.57], [-10.04, 1.35, 20.69], [-8.02, 2.83, 21.93], [-9.98, 0.07, 22.08], [-8.09, 5.61, 22.07], [-10.1, 1.24, 23.57], [-10.12, 4.14, 23.39], [-7.99, 0.04, 24.94], [-9.9, 2.95, 24.71], [-8.07, 2.74, 24.59], [-9.74, 4.08, 26.1], [-0.18, 4.37, 50.9], [-2.85, 2.04, 50.9], [-8.85, 1.55, 50.89], [-6.18, 4.87, 50.9], [-2.47, 4.24, 50.76], [-0.55, 2.17, 50.76], [-6.55, 1.4, 50.76], [-8.47, 5.01, 50.76], [-10.81, 3.58, 49.09], [-4.21, 2.82, 49.08], [-4.81, 5.65, 49.08], [-10.23, 0.75, 49.08], [-9.04, 4.62, 48.79], [-5.99, 1.79, 48.79], [-3.04, 4.63, 48.79], [-11.99, 1.79, 48.79], [-7.51, 3.21, 48.74], [-1.53, 0.38, 48.74], [-1.51, 3.21, 48.22], [-7.53, 0.38, 48.22], [-0.07, 4.4, 46.7], [-2.95, 2.01, 46.72], [-8.95, 1.58, 46.7], [-6.07, 4.84, 46.71], [-3.41, 4.51, 46.72], [-11.62, 1.9, 46.72], [-5.63, 1.68, 46.72], [-9.4, 4.73, 46.72], [-1.51, 3.2, 45.08], [-7.52, 0.37, 45.07], [-7.52, 3.2, 44.83], [-1.52, 0.37, 44.85], [-6.01, 1.82, 44.66], [-9.02, 4.59, 44.66], [-0.02, 1.75, 44.66], [-3.01, 4.66, 44.66], [-4.35, 3.0, 44.38], [-10.68, 3.41, 44.38], [-10.36, 0.58, 44.38], [-4.68, 0.17, 44.38], [-11.95, 4.43, 42.59], [-3.06, 1.99, 42.6], [-9.03, 1.6, 42.59], [-5.99, 4.8, 42.6], [-2.63, 4.35, 42.59], [-0.4, 2.06, 42.59], [-6.4, 1.5, 42.59], [-8.63, 4.9, 42.59], [-10.67, 3.41, 40.81], [-4.35, 3.0, 40.81], [-4.69, 0.16, 40.8], [-10.36, 0.58, 40.81], [-9.02, 4.59, 40.52], [-6.01, 1.82, 40.52], [-3.01, 4.66, 40.53], [-0.02, 1.75, 40.52], [-7.51, 3.21, 40.35], [-1.52, 0.38, 40.33], [-1.51, 3.21, 40.1], [-7.53, 0.38, 40.11], [-0.04, 4.38, 38.46], [-2.98, 2.03, 38.47], [-8.95, 1.57, 38.47], [-6.07, 4.84, 38.47], [-3.41, 4.49, 38.47], [-11.62, 1.93, 38.47], [-5.64, 1.68, 38.47], [-9.39, 4.73, 38.47], [-1.51, 3.2, 36.83], [-7.52, 0.37, 36.83], [-7.52, 3.2, 36.59], [-1.52, 0.37, 36.6], [-6.01, 1.82, 36.41], [-9.02, 4.59, 36.41], [-0.02, 1.75, 36.41], [-3.01, 4.66, 36.41], [-4.35, 3.0, 36.13], [-10.68, 3.41, 36.13], [-10.36, 0.58, 36.13], [-4.68, 0.17, 36.13], [-11.95, 4.43, 34.34], [-3.06, 1.99, 34.35], [-9.03, 1.6, 34.34], [-5.99, 4.8, 34.35], [-2.63, 4.35, 34.34], [-0.4, 2.06, 34.34], [-6.4, 1.5, 34.34], [-8.63, 4.9, 34.34], [-10.71, 3.41, 32.4], [-4.36, 3.0, 32.53], [-4.68, 0.19, 32.59], [-10.45, 0.5, 32.74], [-8.97, 4.64, 32.25], [-6.03, 1.8, 32.23], [-3.04, 4.66, 32.27], [-0.03, 1.71, 32.33], [-7.5, 3.26, 32.15], [-1.5, 0.3, 32.24], [-1.58, 3.1, 31.87], [-7.63, 0.49, 31.96], [-11.95, 4.48, 30.39], [-2.98, 2.04, 30.23], [-8.65, 1.65, 30.07], [-5.96, 4.59, 29.67], [-3.25, 4.63, 30.19], [-11.73, 1.4, 30.28], [-5.9, 1.79, 30.15], [-9.37, 4.92, 30.19], [-1.54, 3.09, 28.71], [-7.57, 0.38, 28.29], [-7.54, 3.28, 28.24], [-1.41, 0.38, 27.82], [-5.92, 1.79, 28.04], [-9.18, 4.6, 28.15], [-11.94, 1.76, 28.39], [-2.86, 4.62, 28.16], [-4.52, 3.25, 28.1], [-10.78, 3.41, 28.47], [-10.44, 0.61, 27.56], [-4.49, 0.29, 27.87]], "relaxed_positions_A": [[-6.03, 4.23, 6.7], [-4.01, 5.64, 7.73], [-6.0, 3.03, 7.96], [-4.04, 2.67, 7.88], [-6.03, 4.16, 9.37], [-6.05, 1.24, 9.22], [-4.0, 2.82, 10.73], [-5.95, 0.08, 10.67], [-4.06, 5.61, 10.68], [-6.04, 1.34, 12.1], [-6.03, 4.17, 12.13], [-3.99, 5.66, 13.53], [-5.96, 2.89, 13.53], [-4.06, 2.77, 13.53], [-6.03, 4.17, 14.92], [-6.04, 1.34, 14.96], [-4.0, 2.83, 16.35], [-5.96, 0.05, 16.35], [-4.05, 5.6, 16.35], [-6.04, 1.34, 17.75], [-6.03, 4.17, 17.78], [-3.99, 5.66, 19.18], [-5.96, 2.89, 19.18], [-4.06, 2.77, 19.18], [-6.04, 4.17, 20.61], [-6.04, 1.33, 20.57], [-3.95, 2.81, 21.95], [-5.92, 5.64, 21.97], [-4.08, 5.59, 22.02], [-6.03, 1.46, 23.24], [-6.06, 4.39, 23.56], [-4.09, 0.02, 25.03], [-5.96, 2.7, 24.55], [-4.08, 2.78, 24.65], [-6.12, 1.58, 25.96], [-2.03, 4.23, 6.7], [-0.0, 5.64, 7.73], [-2.0, 3.03, 7.96], [-0.04, 2.67, 7.88], [-2.03, 4.16, 9.37], [-2.04, 1.24, 9.22], [0.0, 2.82, 10.73], [-1.94, 0.08, 10.67], [-0.06, 5.61, 10.68], [-2.04, 1.34, 12.1], [-2.03, 4.17, 12.13], [0.01, 5.66, 13.53], [-1.95, 2.89, 13.53], [-0.06, 2.77, 13.53], [-2.03, 4.17, 14.92], [-2.04, 1.34, 14.96], [0.0, 2.83, 16.35], [-1.96, 0.05, 16.35], [-0.05, 5.6, 16.35], [-2.04, 1.34, 17.75], [-2.03, 4.17, 17.78], [0.01, 5.66, 19.18], [-1.95, 2.89, 19.18], [-0.06, 2.77, 19.18], [-2.03, 4.16, 20.56], [-2.05, 1.35, 20.66], [-12.0, 2.82, 22.0], [-1.9, 0.07, 22.08], [-0.06, 5.63, 21.99], [-2.06, 1.26, 23.54], [-1.98, 4.16, 23.36], [-11.98, 5.49, 25.55], [-1.98, 2.97, 24.72], [-0.09, 2.71, 24.96], [-2.28, 4.08, 26.1], [-10.03, 4.23, 6.7], [-8.01, 5.64, 7.73], [-10.0, 3.03, 7.96], [-8.04, 2.67, 7.88], [-10.03, 4.16, 9.37], [-10.05, 1.24, 9.22], [-8.0, 2.82, 10.73], [-9.95, 0.08, 10.67], [-8.06, 5.61, 10.68], [-10.04, 1.34, 12.1], [-10.04, 4.17, 12.13], [-7.99, 5.66, 13.53], [-9.96, 2.89, 13.53], [-8.06, 2.77, 13.53], [-10.04, 4.17, 14.92], [-10.04, 1.34, 14.96], [-8.0, 2.83, 16.35], [-9.97, 0.05, 16.35], [-8.06, 5.6, 16.35], [-10.04, 1.34, 17.75], [-10.04, 4.17, 17.78], [-7.99, 5.66, 19.18], [-9.96, 2.89, 19.18], [-8.06, 2.77, 19.18], [-10.04, 4.16, 20.55], [-10.05, 1.35, 20.66], [-8.03, 2.83, 21.93], [-9.97, 0.08, 22.08], [-8.09, 5.62, 22.04], [-10.07, 1.25, 23.54], [-10.1, 4.15, 23.36], [-8.0, 0.05, 24.97], [-9.93, 2.97, 24.71], [-8.06, 2.77, 24.59], [-9.74, 4.1, 26.07], [-0.16, 4.38, 50.89], [-2.83, 2.04, 50.89], [-8.83, 1.55, 50.88], [-6.16, 4.88, 50.89], [-2.46, 4.25, 50.75], [-0.54, 2.18, 50.75], [-6.53, 1.41, 50.75], [-8.45, 5.01, 50.75], [-10.79, 3.59, 49.08], [-4.2, 2.83, 49.07], [-4.8, 5.66, 49.07], [-10.21, 0.76, 49.08], [-9.03, 4.63, 48.78], [-5.97, 1.8, 48.78], [-3.02, 4.63, 48.78], [-11.98, 1.79, 48.78], [-7.5, 3.22, 48.73], [-1.52, 0.39, 48.73], [-1.49, 3.22, 48.21], [-7.51, 0.38, 48.21], [-0.05, 4.4, 46.7], [-2.94, 2.02, 46.71], [-8.93, 1.58, 46.69], [-6.06, 4.85, 46.7], [-3.39, 4.52, 46.71], [-11.61, 1.91, 46.71], [-5.61, 1.69, 46.71], [-9.39, 4.73, 46.71], [-1.5, 3.21, 45.07], [-7.51, 0.38, 45.07], [-7.5, 3.21, 44.83], [-1.5, 0.38, 44.84], [-5.99, 1.83, 44.65], [-9.0, 4.59, 44.65], [-0.0, 1.75, 44.65], [-2.99, 4.67, 44.65], [-4.34, 3.01, 44.37], [-10.66, 3.42, 44.37], [-10.34, 0.59, 44.37], [-4.67, 0.17, 44.37], [-11.94, 4.43, 42.58], [-3.05, 2.0, 42.59], [-9.01, 1.61, 42.58], [-5.97, 4.81, 42.59], [-2.62, 4.36, 42.58], [-0.38, 2.07, 42.58], [-6.38, 1.51, 42.58], [-8.62, 4.91, 42.58], [-10.66, 3.41, 40.8], [-4.33, 3.01, 40.8], [-4.67, 0.17, 40.79], [-10.35, 0.58, 40.8], [-9.0, 4.59, 40.52], [-5.99, 1.83, 40.52], [-2.99, 4.67, 40.52], [-0.0, 1.76, 40.52], [-7.5, 3.22, 40.34], [-1.51, 0.39, 40.32], [-1.5, 3.22, 40.1], [-7.51, 0.39, 40.1], [-0.02, 4.39, 38.46], [-2.96, 2.03, 38.46], [-8.93, 1.58, 38.46], [-6.05, 4.85, 38.46], [-3.39, 4.49, 38.46], [-11.61, 1.93, 38.46], [-5.63, 1.69, 38.46], [-9.38, 4.74, 38.46], [-1.5, 3.21, 36.82], [-7.51, 0.38, 36.82], [-7.5, 3.21, 36.58], [-1.5, 0.38, 36.59], [-5.99, 1.83, 36.4], [-9.0, 4.59, 36.4], [-0.0, 1.75, 36.4], [-2.99, 4.67, 36.4], [-4.34, 3.01, 36.12], [-10.66, 3.42, 36.12], [-10.34, 0.59, 36.12], [-4.67, 0.17, 36.12], [-11.94, 4.43, 34.33], [-3.05, 2.0, 34.34], [-9.01, 1.61, 34.33], [-5.97, 4.81, 34.34], [-2.62, 4.36, 34.33], [-0.38, 2.07, 34.33], [-6.38, 1.51, 34.33], [-8.62, 4.91, 34.33], [-10.7, 3.42, 32.36], [-4.34, 3.0, 32.49], [-4.66, 0.2, 32.56], [-10.42, 0.52, 32.7], [-8.95, 4.64, 32.25], [-6.01, 1.8, 32.24], [-3.02, 4.67, 32.28], [-0.0, 1.73, 32.33], [-7.48, 3.26, 32.12], [-1.5, 0.33, 32.19], [-1.55, 3.13, 31.85], [-7.61, 0.49, 31.93], [-11.93, 4.5, 30.39], [-2.94, 2.03, 30.28], [-8.63, 1.66, 30.09], [-5.95, 4.57, 29.69], [-3.26, 4.62, 30.18], [-11.7, 1.43, 30.26], [-5.89, 1.84, 30.13], [-9.35, 4.92, 30.18], [-1.54, 3.1, 28.69], [-7.55, 0.39, 28.24], [-7.55, 3.3, 28.21], [-1.38, 0.39, 27.8], [-5.9, 1.79, 28.04], [-9.16, 4.62, 28.15], [-11.92, 1.79, 28.37], [-2.85, 4.62, 28.17], [-4.56, 3.32, 28.04], [-10.81, 3.47, 28.43], [-10.42, 0.65, 27.5], [-4.44, 0.35, 27.82]], "largest_force_eV_per_A": 0.021}, "notes_on_the_results": {"warnings": ["BaTiO₃'s bare levels, and so the dipole, are those of its partly filled plane, and may be far from a real surface's. So may the line-up, where the crystals hardly bond.", "The joined cell has rearranged, moving an atom of O in BaTiO₃ by 2.6 Å, and another search could end elsewhere.", "Alone, the slab of BaTiO₃ has rearranged, moving an atom of O by 2.8 Å, much as in the joined cell. Its bare levels are that slab's, and the work is measured against it."]}, "run_times": ["structure search with the learned potential PET-MAD and D3 (225 atoms): 740 s on 16 vCPUs (AMD EPYC).", "r²SCAN+rVV10 potentials and edges of a bulk crystal in our DFT code, 2 runs (5 to 40 atoms): 8 to 16 s each on 16 vCPUs (Intel Xeon).", "HSE06 band edges of a bulk crystal in our DFT code (5 atoms): 6 s on 16 vCPUs (AMD EPYC).", "HSE06 band edges of a bulk crystal in our DFT code (40 atoms): 50 s on 60 vCPUs (AMD EPYC).", "r²SCAN+rVV10 relaxation of a slab in our DFT code, 7 runs (105 to 225 atoms): 97 to 3,136 s each on 16 vCPUs (AMD EPYC).", "r²SCAN+rVV10 single point of a slab in our DFT code, 7 runs (105 to 225 atoms): 67 to 319 s each on 16 vCPUs (AMD EPYC, Intel Xeon)."]}